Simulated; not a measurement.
{"material": "R3m InSe(0001) on F-43m BAs(111)B", "family": "junctions of semiconductors and insulators", "design": {"substrate": "BAs", "film": "InSe R3m", "fit": 1}, "method": "One abrupt interface between two stoichiometric slabs in vacuum, at 0 K, with the film strained to the substrate. Indices are on the axes of each space group's standard setting. Each crystal was relaxed beforehand in r²SCAN+rVV10 in VASP. The learned potential PET-MAD ranked its faces and endings, and with D3 chose the arrangement, and but for magnetic metals and some other magnets set the film's thinning and inner displacements and each slab's far face, which DFT holds as they are. r²SCAN+rVV10 in our DFT code (PAW, 480 eV, dipole correction) relaxed up to 6 Å on each side of the interface, and the same atoms of each slab alone, for up to three pairs of endings. The values are those of the pair with the highest work of separation less the cost of its two cuts, which is the potential's less what the bare slabs gain in DFT. Band edges are those of the unstrained bulk crystals in HSE06, plus any spin–orbit shift, lined up by the atoms' potentials in each slab's middle, and followed to the interface along any field there. The spin–orbit shifts of BAs and InSe are from r²SCAN in VASP. A bare slab's levels follow its field only until a band edge reaches the Fermi level, but the dipole follows it all the way, as the joined cell's levels do.", "check_against_measurements": {"summary": "The valence offsets were compared with published measurements on 103 pairs, whatever face was measured, and the conduction offsets on 40, many of them derived from measured gaps. They were 0.91 and 0.93 eV off (root mean square). Half of the valence offsets were within 0.38 eV, but 19 missed by over 1 eV, and the worst by 3.9 eV. Sorted afterwards, those with a face that is said to be made neutral by a partly filled plane, or with a warning of a field, did no better than predicting no change, and those with a gap of over 6 eV were about 1.2 eV off. The work and the dipole are unchecked. About a fifth of the library was added after this comparison: most of its magnets, ordered alloys and semimetals, every crystal of over 24 atoms, and those with Pr, Nd or a noble gas.", "properties": {"valence offset": {"bar": "missed, with a mean error in a change of 0.92 eV, against a bar of 0.35 and 1.76 for predicting no change", "least_change_taken_as_resolved": "0.95 eV"}, "conduction offset": {"bar": "missed, with a mean error in a change of 0.70 eV, against a bar of 0.35 and 1.42 for predicting no change", "least_change_taken_as_resolved": "0.95 eV"}}}, "known_limit": "Our DFT code often warns that a k-mesh, which is shifted off Γ, lacks the crystal's symmetry. For 107 bulk crystals with that warning, the HSE06 gaps were within 0.1 eV of VASP's. Its effect on the slabs is untested.", "warnings": ["Nothing tests how far the two crystals would react in time, or whether this interface could be grown. Other faces, endings or oxygen contents can give very different values."], "caution": "Some of these results are doubtful; see the notes after them.", "substrate": {"formula": "BAs", "space_group": "F-43m", "lattice_lengths_A": [4.78, 4.78, 4.78], "face": "(111)B", "cells_in_the_ending": 4, "outer_planes_before_relaxing": "As₃, B₄ at 0.7 Å, As₄ at 2.8 Å", "on_the_relaxed_bare_face": "each element's outermost atom lies at a depth of 0.0 Å for As and 1.0 Å for B", "hse06_gap_eV": 1.75, "r2scan_rvv10_gap_without_spin_orbit_coupling_eV": 1.34, "spin_orbit_coupling_included": true, "bare_ionisation_energy_eV": null, "bare_electron_affinity_eV": null}, "film": {"formula": "InSe", "space_group": "R3m", "lattice_lengths_A": [4.022, 4.022, 25.297], "face": "(0001)", "cells_in_the_ending": 1, "outer_planes_before_relaxing": "Se, In at 1.3 Å", "on_the_relaxed_bare_face": "each element's outermost atom lies at a depth of 0.0 Å for Se and 1.3 Å for In", "note": "The lattice lengths are the unstrained crystal's, and the bare levels the strained film's.", "hse06_gap_eV": 1.12, "r2scan_rvv10_gap_without_spin_orbit_coupling_eV": 0.8, "spin_orbit_coupling_included": true, "bare_ionisation_energy_eV": 5.63, "bare_electron_affinity_eV": 4.5}, "fit": "3 cells of InSe(0001) on 4 of BAs(111)B, with [1-100] along [10-1], in 39.6 Å² and 100 atoms; the film is strained by −2.9% and −2.9% in the plane and +2.0% along its normal", "values": {"valence_offset_eV": -0.31, "conduction_offset_eV": -0.94, "work_of_separation_J_per_m2": 0.23, "shortest_distance_across_A": 3.63, "interface_dipole_eV": -0.21, "alignment": "staggered (type II), with the lower conduction edge in InSe and the higher valence edge in BAs"}, "standard_errors": {"valence_offset_eV": 0.07, "conduction_offset_eV": 0.07, "interface_dipole_eV": 0.07}, "definitions": {"valence_offset_eV": "The film's valence edge less the substrate's.", "conduction_offset_eV": "The film's conduction edge less the substrate's.", "work_of_separation_J_per_m2": "The energy to part the interface into two relaxed slabs, with the film still strained.", "shortest_distance_across_A": "The shortest distance between an atom of the substrate and one of the film.", "interface_dipole_eV": "How far joining raises the film's levels against the substrate's, from where a common vacuum level puts them.", "standard_errors": "Rough allowances for tied endings, a field in a slab, charge in r²SCAN's bands or a semimetal's gap on the k-mesh. They aren't statistical, and leave out the method's own error."}, "search": ["the learned potential PET-MAD, with D3's dispersion, relaxed 32 placings of 2 pairs of endings, and has a work of separation of 0.32 J/m² for this one", "BAs(111)B is made neutral by a partly filled outer plane, and ends, before relaxing and in 4 cells of its face, in As₃, B₄ at 0.7 Å, As₄ at 2.8 Å", "InSe ends, before relaxing and in one cell of its face, in Se, In at 1.3 Å"], "other_endings": ["in the same DFT with BAs ending in B, As₄ at 2.1 Å, B₄ at 2.8 Å, which ranks 0.11 J/m² behind: valence offset −0.51 eV, conduction offset −1.14 eV, dipole −0.20 eV and work of separation 0.22 J/m², with a bare ionisation energy of 5.32 eV for BAs and Se–B nearest across (its joined cell's furthest atom, of B, moved 2.34 Å; less sure, for states deep in a bare slab's gap, a rearranged joined cell and a rearranged bare slab)"], "bonding": "shortest distance across 3.63 Å (Se–As, the film's atom first); contacts within 1.17 times their covalent radii and 0.7 Å of both atoms' shortest: none", "structure": {"cell_A": [[6.761, 0.0, 0.0], [-3.38, 5.855, 0.0], [0.0, 0.0, 60.48]], "symbols": "As B B B B As As As As B B B B As As As As B B B B As As As As B B B B As As As As B B B B As As As As B B B B As As As As B B B B As As As As B B B B As As As Se In In Se Se In In Se Se In In Se Se In In Se Se In In Se Se In In Se Se In In Se Se In In Se Se In In Se", "substrate_atoms": 64, "positions_from_the_learned_potential_A": [[-1.66, 2.96, 6.52], [1.71, 4.9, 8.3], [3.59, 2.07, 8.01], [-1.67, 4.65, 8.07], [-0.21, 2.08, 8.02], [5.05, 2.94, 9.17], [0.04, 0.03, 8.53], [1.7, 2.93, 8.53], [3.38, 0.03, 8.53], [0.0, 0.01, 10.74], [5.07, 2.92, 11.09], [3.38, 0.02, 10.74], [1.69, 2.92, 10.76], [0.02, 3.93, 11.51], [1.69, 0.97, 11.46], [3.36, 3.92, 11.51], [5.07, 0.94, 11.52], [1.69, 0.98, 13.57], [0.0, 3.9, 13.57], [5.07, 0.98, 13.57], [3.38, 3.9, 13.57], [1.69, 4.88, 14.26], [3.38, 1.95, 14.26], [-1.69, 4.88, 14.26], [0.0, 1.95, 14.26], [3.38, 1.95, 16.33], [1.69, 4.88, 16.33], [0.0, 1.95, 16.33], [-1.69, 4.88, 16.33], [0.0, 0.0, 17.02], [-1.69, 2.93, 17.02], [3.38, -0.0, 17.02], [1.69, 2.93, 17.02], [-1.69, 2.93, 19.09], [-0.0, 0.0, 19.09], [1.69, 2.93, 19.09], [3.38, -0.0, 19.09], [1.69, 0.98, 19.78], [0.0, 3.9, 19.78], [5.07, 0.98, 19.78], [3.38, 3.9, 19.78], [0.0, 3.9, 21.85], [1.69, 0.98, 21.85], [3.38, 3.9, 21.85], [5.07, 0.98, 21.85], [3.38, 1.95, 22.54], [1.69, 4.88, 22.54], [0.0, 1.95, 22.54], [-1.69, 4.88, 22.54], [1.69, 4.88, 24.66], [3.38, 1.95, 24.5], [-1.7, 4.88, 24.66], [-0.0, 1.94, 24.66], [5.03, 2.9, 25.31], [3.38, 5.85, 25.35], [1.72, 2.9, 25.31], [3.38, 0.04, 25.31], [3.37, 5.85, 27.4], [4.29, 2.48, 27.2], [3.37, 0.88, 27.19], [2.45, 2.48, 27.2], [1.65, 0.95, 28.36], [3.38, 3.94, 28.36], [5.1, 0.95, 28.36], [-1.11, 5.85, 53.96], [1.15, 5.85, 52.62], [4.52, 0.0, 49.84], [2.26, 3.91, 48.51], [1.14, 5.85, 45.35], [3.39, 1.95, 44.02], [3.39, 1.95, 41.24], [4.52, 0.0, 39.91], [3.39, 1.95, 36.75], [-1.11, 1.96, 35.42], [2.23, 3.89, 32.63], [3.4, 1.95, 31.34], [-1.11, 1.95, 53.96], [1.15, 1.95, 52.62], [1.14, 1.95, 49.84], [2.26, 0.0, 48.51], [1.14, 1.95, 45.35], [0.01, 3.9, 44.02], [0.01, 3.91, 41.24], [1.14, 1.96, 39.91], [0.01, 3.9, 36.75], [2.26, 3.9, 35.42], [-1.08, 5.82, 32.63], [0.02, 3.9, 31.23], [2.27, 3.9, 53.96], [-2.23, 3.9, 52.62], [-2.24, 3.91, 49.84], [-1.12, 1.96, 48.51], [-2.24, 3.9, 45.35], [-3.37, 5.85, 44.02], [0.01, 0.0, 41.24], [-2.24, 3.91, 39.91], [-3.37, 5.85, 36.75], [-1.11, 5.85, 35.42], [-1.1, 1.99, 32.63], [-3.36, 5.85, 31.36]], "relaxed_positions_A": [[-1.66, 2.96, 6.52], [1.71, 4.9, 8.3], [3.59, 2.07, 8.01], [-1.67, 4.65, 8.07], [-0.21, 2.08, 8.02], [5.05, 2.94, 9.17], [0.04, 0.03, 8.53], [1.7, 2.93, 8.53], [3.38, 0.03, 8.53], [0.0, 0.01, 10.74], [5.07, 2.92, 11.09], [3.38, 0.02, 10.74], [1.69, 2.92, 10.76], [0.02, 3.93, 11.51], [1.69, 0.97, 11.46], [3.36, 3.92, 11.51], [5.07, 0.94, 11.52], [1.69, 0.98, 13.57], [0.0, 3.9, 13.57], [5.07, 0.98, 13.57], [3.38, 3.9, 13.57], [1.69, 4.88, 14.26], [3.38, 1.95, 14.26], [-1.69, 4.88, 14.26], [0.0, 1.95, 14.26], [3.38, 1.95, 16.33], [1.69, 4.88, 16.33], [0.0, 1.95, 16.33], [-1.69, 4.88, 16.33], [0.0, 0.0, 17.02], [-1.69, 2.93, 17.02], [3.38, 0.0, 17.02], [1.69, 2.93, 17.02], [-1.69, 2.93, 19.09], [0.0, 0.0, 19.09], [1.69, 2.93, 19.09], [3.38, 0.0, 19.09], [1.69, 0.98, 19.78], [0.0, 3.9, 19.78], [5.07, 0.98, 19.78], [3.38, 3.9, 19.78], [0.0, 3.9, 21.85], [1.69, 0.98, 21.85], [3.38, 3.9, 21.85], [5.07, 0.98, 21.85], [3.38, 1.95, 22.54], [1.69, 4.88, 22.54], [0.0, 1.95, 22.54], [-1.69, 4.88, 22.54], [1.7, 4.88, 24.66], [3.38, 1.95, 24.49], [-1.7, 4.88, 24.66], [0.0, 1.94, 24.66], [5.02, 2.9, 25.29], [3.38, 5.85, 25.38], [1.74, 2.9, 25.3], [3.38, 0.05, 25.29], [3.4, 5.84, 27.44], [4.26, 2.47, 27.17], [3.38, 0.93, 27.16], [2.49, 2.46, 27.17], [1.65, 0.96, 28.44], [3.37, 3.94, 28.44], [5.11, 0.96, 28.44], [-1.1, 5.85, 54.13], [1.15, 5.85, 52.8], [4.52, 0.0, 50.02], [2.27, 3.9, 48.68], [1.14, 5.85, 45.53], [3.39, 1.95, 44.19], [3.39, 1.95, 41.41], [4.52, 0.0, 40.08], [3.39, 1.95, 36.93], [-1.11, 1.95, 35.59], [2.23, 3.9, 32.82], [3.39, 1.95, 31.53], [-1.1, 1.95, 54.13], [1.15, 1.95, 52.8], [1.14, 1.95, 50.02], [2.27, 0.0, 48.68], [1.14, 1.95, 45.53], [0.01, 3.9, 44.19], [0.01, 3.9, 41.41], [1.14, 1.95, 40.08], [0.01, 3.9, 36.93], [2.26, 3.9, 35.59], [-1.09, 5.83, 32.82], [0.01, 3.9, 31.42], [2.28, 3.9, 54.13], [-2.23, 3.9, 52.8], [-2.24, 3.9, 50.02], [-1.11, 1.95, 48.68], [-2.24, 3.9, 45.53], [-3.37, 5.85, 44.19], [0.01, 0.0, 41.41], [-2.24, 3.9, 40.08], [-3.37, 5.85, 36.93], [-1.11, 5.85, 35.59], [-1.1, 1.98, 32.82], [-3.37, 5.85, 31.53]], "largest_force_eV_per_A": 0.076}, "notes_on_the_results": {"warnings": ["The slab of BAs carries a field, by which its levels are put 0.48 eV higher at the interface than in its middle. The values are less sure for that.", "Alone, the slab of BAs has states deep in its gap, as a face that isn't fully reconstructed does. Its bare levels, the dipole and the work may therefore be far from a real surface's, and so may the line-up where the crystals hardly bond.", "The joined cell has next to no gap in r²SCAN, so the offsets depend on how the states there are filled."], "why_null": "Values of bare_ionisation_energy_eV and bare_electron_affinity_eV that aren't known to be sound are left out."}, "run_times": ["structure search with the learned potential PET-MAD and D3 (100 atoms): 217 s on 16 vCPUs (AMD EPYC).", "r²SCAN+rVV10 potentials and edges of a bulk crystal in our DFT code, 2 runs (2 to 4 atoms): 4 to 8 s each on 16 vCPUs (AMD EPYC, Intel Xeon).", "HSE06 band edges of a bulk crystal in our DFT code, 2 runs (2 to 4 atoms): 8 to 13 s each on 16 vCPUs (AMD EPYC, Intel Xeon).", "r²SCAN+rVV10 relaxation of a slab in our DFT code, 5 runs (36 to 100 atoms): 25 to 751 s each on 16 vCPUs (AMD EPYC, Intel Xeon).", "r²SCAN+rVV10 single point of a slab in our DFT code, 5 runs (36 to 100 atoms): 14 to 570 s each on 16 vCPUs (AMD EPYC, Intel Xeon).", "HSE06 band edges of BAs, at listed points and over the zone, in our DFT code (2 atoms): 9 s on 16 vCPUs (AMD EPYC).", "HSE06 band edges of InSe, at listed points and over the zone, in our DFT code (4 atoms): 20 s on 16 vCPUs (AMD EPYC)."]}